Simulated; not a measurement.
{"material": "R-3m CaCN₂(01-12) on I-42d CuInSe₂(103)", "family": "junctions of semiconductors and insulators", "design": {"substrate": "CuInSe2", "film": "CaCN2", "fit": 1}, "method": "One abrupt interface between two stoichiometric slabs in vacuum, at 0 K, with the film strained to the substrate. Indices are on the axes of each space group's standard setting. Each crystal was relaxed beforehand in r²SCAN+rVV10 in VASP. The learned potential PET-MAD ranked its faces and endings, and with D3 chose the arrangement, and but for magnetic metals and some other magnets set the film's thinning and inner displacements and each slab's far face, which DFT holds as they are. r²SCAN+rVV10 in our DFT code (PAW, 480 eV, dipole correction) relaxed up to 6 Å on each side of the interface, and the same atoms of each slab alone, for up to three pairs of endings. The values are those of the pair with the highest work of separation less the cost of its two cuts, which is the potential's less what the bare slabs gain in DFT. Band edges are those of the unstrained bulk crystals in HSE06, plus any spin–orbit shift from r²SCAN in VASP, lined up by the atoms' potentials in each slab's middle, and followed to the interface along any field there.", "check_against_measurements": {"summary": "The valence offsets were compared with published measurements on 103 pairs, whatever face was measured, and the conduction offsets on 40, many of them derived from measured gaps. They were 0.91 and 0.93 eV off (root mean square). Half of the valence offsets were within 0.38 eV, but 19 missed by over 1 eV, and the worst by 3.9 eV. Sorted afterwards, those with a face that is said to be made neutral by a partly filled plane, or with a warning of a field, did no better than predicting no change, and those with a gap of over 6 eV were about 1.2 eV off. The work and the dipole are unchecked. About a fifth of the library was added after this comparison: most of its magnets, ordered alloys and semimetals, every crystal of over 24 atoms, and those with Pr, Nd or a noble gas.", "properties": {"valence offset": {"bar": "missed, with a mean error in a change of 0.92 eV, against a bar of 0.35 and 1.76 for predicting no change", "least_change_taken_as_resolved": "0.95 eV"}, "conduction offset": {"bar": "missed, with a mean error in a change of 0.70 eV, against a bar of 0.35 and 1.42 for predicting no change", "least_change_taken_as_resolved": "0.95 eV"}}}, "known_limit": "Our DFT code often warns that a k-mesh, which is shifted off Γ, lacks the crystal's symmetry. For 107 bulk crystals with that warning, the HSE06 gaps were within 0.1 eV of VASP's. Its effect on the slabs is untested.", "warnings": ["Nothing tests how far the two crystals would react in time, or whether this interface could be grown. Other faces, endings or oxygen contents can give very different values."], "caution": "Some of these results are doubtful; see the notes after them.", "substrate": {"formula": "CuInSe2", "space_group": "I-42d", "lattice_lengths_A": [5.786, 5.786, 11.613], "face": "(103)", "cells_in_the_ending": 1, "outer_planes_before_relaxing": "Se, In at 0.3 Å, Se at 0.7 Å, In at 1.1 Å", "on_the_relaxed_bare_face": "each element's outermost atom lies at a depth of 0.0 Å for Se, 1.0 Å for In and 2.1 Å for Cu", "hse06_gap_eV": 0.74, "r2scan_rvv10_gap_without_spin_orbit_coupling_eV": 0.03, "spin_orbit_coupling_included": true, "bare_ionisation_energy_eV": 5.88, "bare_electron_affinity_eV": 5.14}, "film": {"formula": "CaCN2", "space_group": "R-3m", "lattice_lengths_A": [3.667, 3.667, 14.834], "face": "(01-12)", "cells_in_the_ending": 1, "outer_planes_before_relaxing": "N, CaC at 0.5 Å, N at 1.0 Å, N at 2.9 Å", "on_the_relaxed_bare_face": "each element's outermost atom lies at a depth of 0.0 Å for N, 0.2 Å for C and 0.3 Å for Ca", "note": "The lattice lengths are the unstrained crystal's, and the bare levels the strained film's.", "hse06_gap_eV": 4.85, "r2scan_rvv10_gap_without_spin_orbit_coupling_eV": 3.92, "spin_orbit_coupling_included": false, "bare_ionisation_energy_eV": 5.4, "bare_electron_affinity_eV": 0.54}, "fit": "6 cells of CaCN₂(01-12) on 2 of CuInSe₂(103), with [2-1-10] along [3-1-1], in 120.8 Å² and 280 atoms; the film is strained by +4.7% and −2.4% in the plane and −1.4% along its normal", "values": {"valence_offset_eV": -1.72, "conduction_offset_eV": 2.39, "work_of_separation_J_per_m2": 0.56, "shortest_distance_across_A": 2.34, "interface_dipole_eV": -2.2, "alignment": "straddling (type I), with the lower conduction edge in CuInSe₂ and the higher valence edge in CuInSe₂"}, "standard_errors": {}, "definitions": {"valence_offset_eV": "The film's valence edge less the substrate's.", "conduction_offset_eV": "The film's conduction edge less the substrate's.", "work_of_separation_J_per_m2": "The energy to part the interface into two relaxed slabs, with the film still strained.", "shortest_distance_across_A": "The shortest distance between an atom of the substrate and one of the film.", "interface_dipole_eV": "How far joining raises the film's levels against the substrate's, from where a common vacuum level puts them."}, "search": ["the learned potential PET-MAD, with D3's dispersion, relaxed 32 placings of 2 pairs of endings, and has a work of separation of 0.60 J/m² for this one", "CuInSe₂ ends, before relaxing and in one cell of its face, in Se, In at 0.3 Å, Se at 0.7 Å, In at 1.1 Å", "CaCN₂ ends, before relaxing and in one cell of its face, in N, CaC at 0.5 Å, N at 1.0 Å, N at 2.9 Å"], "other_endings": ["in the same DFT with CuInSe₂ ending in Cu, Se at 0.4 Å, Cu at 0.8 Å, Se at 1.3 Å, which ranks 0.12 J/m² behind: valence offset −1.64 eV, conduction offset +2.47 eV, dipole −1.92 eV and work of separation 0.44 J/m², with a bare ionisation energy of 5.68 eV for CuInSe₂ and N–Cu nearest across (its joined cell's furthest atom, of Cu, moved 2.71 Å; less sure, for a rearranged joined cell)"], "bonding": "shortest distance across 2.34 Å (N–In, the film's atom first); contacts within 1.17 times their covalent radii and 0.7 Å of both atoms' shortest: N–In 3.3 per nm² at 2.34–2.43 Å, Ca–Se 3.3 per nm² at 2.80–3.06 Å", "structure": {"cell_A": [[2.893, 10.442, 0.0], [-11.572, 0.0, 0.0], [0.0, 0.0, 56.0]], "symbols": "Cu Se Cu Se In Se In Se Cu Se Cu Se In Se In Se Cu Se Cu Se In Se In Se Cu Se Cu Se In Se In Se Cu Se Cu Se In Se In Se Cu Se Cu Se In Se In Se Cu Se Cu Se In Se In Se Cu Se Cu Se In Se In Se Cu Se Cu Se In Se In Se Cu Se Cu Se In Se In Se Cu Se Cu Se In Se In Se Cu Se Cu Se In Se In Se Cu Se Cu Se In Se In Se Cu Se Cu Se In Se In Se N Ca C N N Ca C N N Ca C N N Ca C N N Ca C N N Ca C N N Ca C N N Ca C N N Ca C N N Ca C N N Ca C N N Ca C N N Ca C N N Ca C N N Ca C N N Ca C N N Ca C N N Ca C N N Ca C N N Ca C N N Ca C N N Ca C N N Ca C N N Ca C N N Ca C N N Ca C N N Ca C N N Ca C N N Ca C N N Ca C N N Ca C N N Ca C N N Ca C N N Ca C N N Ca C N N Ca C N N Ca C N N Ca C N N Ca C N N Ca C N N Ca C N N Ca C N", "substrate_atoms": 112, "positions_from_the_learned_potential_A": [[-2.79, 5.8, 8.09], [-1.27, 4.41, 7.22], [-2.46, 2.75, 8.43], [-1.26, 0.73, 8.02], [-5.34, 9.32, 9.16], [-4.28, 6.93, 9.34], [-5.89, 4.82, 9.46], [-4.36, 2.7, 9.86], [-6.03, 0.83, 10.17], [-7.4, 9.34, 10.73], [-2.79, 7.28, 11.22], [-7.21, 5.37, 11.67], [-2.92, 3.25, 11.96], [-1.27, 1.25, 12.34], [-5.79, 9.69, 12.78], [-4.34, 7.53, 13.08], [-5.79, 5.67, 13.58], [-4.51, 3.66, 13.99], [-5.79, 1.65, 14.39], [-7.23, 10.23, 14.89], [-2.89, 8.07, 15.19], [-7.06, 6.06, 15.59], [-2.89, 4.05, 16.0], [-1.45, 1.9, 16.3], [-2.89, 0.03, 16.8], [-4.51, 8.47, 17.2], [-5.79, 6.46, 17.61], [-4.34, 4.59, 18.1], [-5.79, 2.44, 18.41], [-4.16, 0.43, 18.81], [-2.89, 8.86, 19.21], [-7.23, 6.71, 19.52], [-2.89, 4.84, 20.02], [-1.62, 2.83, 20.42], [-2.89, 0.82, 20.82], [-4.34, 9.4, 21.32], [-5.79, 7.25, 21.63], [-4.16, 5.24, 22.03], [-5.79, 3.23, 22.43], [-4.34, 1.07, 22.74], [-2.89, 9.65, 23.24], [-7.41, 7.64, 23.64], [-2.98, 5.7, 24.1], [-1.5, 3.82, 24.47], [-2.86, 1.61, 24.82], [-4.18, 10.01, 25.17], [-5.83, 8.06, 25.71], [-4.33, 5.92, 26.08], [-5.86, 4.1, 26.36], [-4.7, 1.99, 26.63], [-2.87, 10.32, 27.2], [-7.12, 8.68, 27.86], [-2.84, 6.29, 28.24], [-1.3, 4.21, 28.42], [-3.12, 2.25, 28.62], [-1.44, 0.4, 28.88], [-8.58, 5.8, 8.09], [-7.06, 4.41, 7.22], [-8.25, 2.75, 8.43], [-7.05, 0.73, 8.02], [0.45, 9.32, 9.16], [1.5, 6.93, 9.34], [-0.11, 4.82, 9.46], [-10.14, 2.7, 9.86], [-0.24, 0.83, 10.17], [-1.62, 9.34, 10.73], [-8.58, 7.28, 11.22], [-1.42, 5.37, 11.67], [-8.71, 3.25, 11.96], [-7.05, 1.25, 12.34], [-0.0, 9.69, 12.78], [1.45, 7.53, 13.08], [-0.0, 5.67, 13.58], [-10.3, 3.66, 13.99], [0.0, 1.65, 14.39], [-1.45, 10.23, 14.89], [-8.68, 8.07, 15.19], [-1.27, 6.06, 15.59], [-8.68, 4.05, 16.0], [-7.23, 1.9, 16.3], [-8.68, 0.03, 16.8], [1.27, 8.47, 17.2], [-0.0, 6.46, 17.61], [-10.13, 4.59, 18.1], [-0.0, 2.44, 18.41], [-9.95, 0.43, 18.81], [-8.68, 8.86, 19.21], [-1.45, 6.71, 19.52], [-8.68, 4.84, 20.02], [-7.41, 2.83, 20.42], [-8.68, 0.82, 20.82], [1.45, 9.4, 21.32], [0.0, 7.25, 21.63], [-9.95, 5.24, 22.03], [0.0, 3.23, 22.43], [-10.13, 1.07, 22.74], [-8.68, 9.65, 23.24], [-1.62, 7.64, 23.64], [-8.8, 5.71, 24.13], [-7.3, 3.83, 24.47], [-8.64, 1.61, 24.82], [1.56, 9.98, 25.18], [-0.14, 8.06, 25.78], [1.43, 5.96, 26.13], [-0.08, 4.1, 26.37], [-10.41, 2.06, 26.65], [-8.62, 10.4, 27.1], [-1.49, 8.51, 27.96], [-8.54, 6.57, 28.16], [-7.06, 4.44, 28.4], [-8.76, 2.44, 28.59], [-7.41, 0.3, 28.83], [-3.2, 8.75, 48.78], [-2.19, 6.59, 48.44], [-4.31, 9.18, 48.53], [-0.13, 7.88, 48.23], [-2.24, 6.61, 46.03], [-0.19, 7.92, 45.7], [-3.32, 7.05, 45.64], [-6.33, 0.52, 45.25], [-0.42, 7.97, 43.24], [-4.59, 7.57, 42.79], [-1.46, 8.44, 42.79], [-2.5, 8.91, 42.33], [-4.97, 7.56, 40.36], [-2.88, 8.91, 39.91], [-0.71, 6.29, 39.91], [-0.79, 10.25, 39.45], [-3.26, 8.9, 37.49], [-2.13, 6.76, 37.03], [-4.3, 9.37, 37.03], [-0.04, 8.1, 36.57], [-2.35, 6.83, 34.53], [-0.27, 8.08, 34.11], [-3.41, 7.25, 34.08], [-6.32, 0.84, 33.82], [-0.36, 8.02, 31.57], [-4.7, 8.01, 31.21], [-1.47, 8.55, 31.39], [-2.56, 9.06, 31.24], [-9.47, 7.01, 48.78], [-8.46, 4.85, 48.44], [1.0, 7.44, 48.53], [-6.39, 6.14, 48.23], [-8.51, 4.87, 46.03], [-6.45, 6.18, 45.7], [-9.59, 5.31, 45.64], [1.86, 9.22, 45.25], [-6.69, 6.23, 43.24], [0.71, 5.83, 42.79], [-7.73, 6.7, 42.79], [-8.77, 7.17, 42.33], [0.33, 5.82, 40.36], [-9.14, 7.17, 39.91], [-6.98, 4.55, 39.91], [-7.06, 8.51, 39.45], [-9.53, 7.16, 37.49], [-8.39, 5.02, 37.03], [1.0, 7.63, 37.03], [-6.3, 6.36, 36.57], [-8.59, 5.14, 34.51], [-6.53, 6.44, 34.1], [-9.66, 5.48, 34.02], [1.78, 9.34, 33.72], [-6.83, 6.59, 31.5], [0.49, 5.86, 31.16], [-7.9, 6.76, 30.95], [-9.0, 6.95, 30.39], [-5.13, 1.79, 48.78], [-1.23, 10.07, 48.44], [-6.24, 2.22, 48.53], [-2.06, 0.92, 48.23], [-1.28, 10.09, 46.03], [-2.11, 0.96, 45.7], [-5.25, 0.08, 45.64], [-5.37, 4.0, 45.25], [-2.35, 1.01, 43.24], [-6.52, 0.61, 42.79], [-3.39, 1.48, 42.79], [-4.43, 1.95, 42.33], [-6.9, 0.6, 40.36], [-4.8, 1.95, 39.91], [0.25, 9.77, 39.91], [-2.72, 3.28, 39.45], [-5.19, 1.94, 37.49], [-1.16, 10.24, 37.03], [-6.23, 2.41, 37.03], [-1.97, 1.14, 36.57], [-1.31, 10.28, 34.57], [-2.14, 1.14, 34.2], [-5.26, 0.34, 34.2], [-5.37, 4.28, 33.53], [-2.52, 1.24, 31.86], [-6.4, 0.8, 31.4], [-3.41, 1.79, 31.27], [-4.3, 2.34, 30.58], [-11.4, 0.04, 48.78], [-7.5, 8.33, 48.44], [-0.93, 0.48, 48.53], [-5.43, 9.62, 48.23], [-7.55, 8.35, 46.03], [-5.49, 9.66, 45.7], [-8.63, 8.79, 45.64], [-0.07, 2.26, 45.25], [-5.72, 9.71, 43.24], [1.68, 9.31, 42.79], [-6.76, 10.18, 42.79], [-10.7, 0.21, 42.33], [1.3, 9.3, 40.36], [-11.07, 0.21, 39.91], [-6.01, 8.03, 39.91], [-8.98, 1.54, 39.45], [-11.45, 0.2, 37.49], [-7.43, 8.5, 37.03], [-0.92, 0.67, 37.03], [-5.34, 9.84, 36.57], [-7.59, 8.6, 34.54], [-5.51, 9.92, 34.19], [-8.69, 8.98, 34.13], [-0.12, 2.5, 33.58], [-5.6, 10.07, 31.85], [1.62, 9.34, 31.28], [-6.78, 10.34, 31.59], [-10.83, 0.14, 31.36], [-4.16, 5.27, 48.78], [-3.16, 3.11, 48.44], [-5.27, 5.7, 48.53], [-1.09, 4.4, 48.23], [-3.21, 3.13, 46.03], [-1.15, 4.44, 45.7], [-4.29, 3.56, 45.64], [-4.4, 7.48, 45.25], [-1.38, 4.49, 43.24], [-5.56, 4.09, 42.79], [-2.42, 4.96, 42.79], [-3.47, 5.43, 42.33], [-5.94, 4.08, 40.36], [-3.84, 5.43, 39.91], [-1.67, 2.81, 39.91], [-1.75, 6.77, 39.45], [-4.22, 5.42, 37.49], [-3.09, 3.28, 37.03], [-5.26, 5.89, 37.03], [-1.0, 4.62, 36.57], [-3.33, 3.36, 34.54], [-1.27, 4.64, 34.11], [-4.35, 3.82, 34.04], [-4.48, 7.66, 33.63], [-1.75, 4.93, 31.66], [-5.63, 4.4, 31.11], [-2.66, 5.41, 31.03], [-3.62, 5.9, 30.37], [-10.43, 3.53, 48.78], [-9.42, 1.37, 48.44], [0.03, 3.96, 48.53], [-7.36, 2.66, 48.23], [-9.47, 1.39, 46.03], [-7.42, 2.7, 45.7], [-10.56, 1.82, 45.64], [0.9, 5.74, 45.25], [-7.65, 2.75, 43.24], [-0.25, 2.35, 42.79], [-8.69, 3.22, 42.79], [-9.73, 3.69, 42.33], [-0.63, 2.34, 40.36], [-10.11, 3.69, 39.91], [-7.94, 1.07, 39.91], [-8.02, 5.02, 39.45], [-10.49, 3.68, 37.49], [-9.36, 1.54, 37.03], [0.04, 4.15, 37.03], [-7.27, 2.88, 36.57], [-9.56, 1.7, 34.53], [-7.45, 2.96, 34.16], [-10.62, 2.1, 34.06], [0.84, 5.83, 33.52], [-7.63, 3.07, 31.71], [-0.31, 2.21, 31.12], [-8.71, 3.21, 31.16], [-9.77, 3.32, 30.51]], "relaxed_positions_A": [[-2.79, 5.8, 8.09], [-1.27, 4.41, 7.22], [-2.46, 2.75, 8.43], [-1.26, 0.73, 8.02], [-5.34, 9.32, 9.16], [-4.28, 6.93, 9.34], [-5.89, 4.82, 9.46], [-4.36, 2.7, 9.86], [-6.03, 0.83, 10.17], [-7.4, 9.34, 10.73], [-2.79, 7.28, 11.22], [-7.21, 5.37, 11.67], [-2.92, 3.25, 11.96], [-1.27, 1.25, 12.34], [-5.79, 9.69, 12.78], [-4.34, 7.53, 13.08], [-5.79, 5.67, 13.58], [-4.51, 3.66, 13.99], [-5.79, 1.65, 14.39], [-7.23, 10.23, 14.89], [-2.89, 8.07, 15.19], [-7.06, 6.06, 15.59], [-2.89, 4.05, 16.0], [-1.45, 1.9, 16.3], [-2.89, 0.03, 16.8], [-4.51, 8.47, 17.2], [-5.79, 6.46, 17.61], [-4.34, 4.59, 18.1], [-5.79, 2.44, 18.41], [-4.16, 0.43, 18.81], [-2.89, 8.86, 19.21], [-7.23, 6.71, 19.52], [-2.89, 4.84, 20.02], [-1.62, 2.83, 20.42], [-2.89, 0.82, 20.82], [-4.34, 9.4, 21.32], [-5.79, 7.25, 21.63], [-4.16, 5.24, 22.03], [-5.79, 3.23, 22.43], [-4.34, 1.07, 22.74], [-2.89, 9.65, 23.24], [-7.41, 7.64, 23.64], [-2.97, 5.7, 24.08], [-1.5, 3.82, 24.48], [-2.85, 1.61, 24.81], [-4.17, 10.01, 25.18], [-5.82, 8.06, 25.7], [-4.33, 5.91, 26.07], [-5.86, 4.09, 26.36], [-4.67, 2.01, 26.65], [-2.86, 10.36, 27.2], [-7.09, 8.68, 27.88], [-2.81, 6.28, 28.2], [-1.22, 4.24, 28.45], [-3.08, 2.29, 28.6], [-1.43, 0.41, 28.89], [-8.58, 5.8, 8.09], [-7.06, 4.41, 7.22], [-8.25, 2.75, 8.43], [-7.05, 0.73, 8.02], [0.45, 9.32, 9.16], [1.5, 6.93, 9.34], [-0.11, 4.82, 9.46], [-10.14, 2.7, 9.86], [-0.24, 0.83, 10.17], [-1.62, 9.34, 10.73], [-8.58, 7.28, 11.22], [-1.42, 5.37, 11.67], [-8.71, 3.25, 11.96], [-7.05, 1.25, 12.34], [0.0, 9.69, 12.78], [1.45, 7.53, 13.08], [0.0, 5.67, 13.58], [-10.3, 3.66, 13.99], [0.0, 1.65, 14.39], [-1.45, 10.23, 14.89], [-8.68, 8.07, 15.19], [-1.27, 6.06, 15.59], [-8.68, 4.05, 16.0], [-7.23, 1.9, 16.3], [-8.68, 0.03, 16.8], [1.27, 8.47, 17.2], [0.0, 6.46, 17.61], [-10.13, 4.59, 18.1], [0.0, 2.44, 18.41], [-9.95, 0.43, 18.81], [-8.68, 8.86, 19.21], [-1.45, 6.71, 19.52], [-8.68, 4.84, 20.02], [-7.41, 2.83, 20.42], [-8.68, 0.82, 20.82], [1.45, 9.4, 21.32], [0.0, 7.25, 21.63], [-9.95, 5.24, 22.03], [0.0, 3.23, 22.43], [-10.13, 1.07, 22.74], [-8.68, 9.65, 23.24], [-1.62, 7.64, 23.64], [-8.79, 5.71, 24.11], [-7.3, 3.83, 24.47], [-8.63, 1.61, 24.8], [1.59, 9.99, 25.2], [-0.13, 8.08, 25.76], [1.42, 5.97, 26.11], [-0.06, 4.1, 26.36], [-10.39, 2.07, 26.66], [-8.57, 10.41, 27.11], [-1.49, 8.53, 27.95], [-8.54, 6.58, 28.12], [-7.03, 4.47, 28.42], [-8.72, 2.47, 28.57], [-7.43, 0.32, 28.83], [-3.22, 8.74, 48.71], [-2.22, 6.58, 48.37], [-4.33, 9.17, 48.46], [-0.15, 7.88, 48.16], [-2.27, 6.61, 45.96], [-0.21, 7.91, 45.63], [-3.35, 7.04, 45.57], [-6.36, 0.51, 45.19], [-0.44, 7.96, 43.17], [-4.62, 7.57, 42.72], [-1.48, 8.43, 42.72], [-2.53, 8.9, 42.26], [-5.0, 7.56, 40.3], [-2.9, 8.9, 39.84], [-0.73, 6.29, 39.84], [-0.81, 10.24, 39.38], [-3.28, 8.89, 37.42], [-2.15, 6.76, 36.96], [-4.32, 9.36, 36.96], [-0.06, 8.09, 36.5], [-2.37, 6.81, 34.5], [-0.3, 8.06, 34.05], [-3.43, 7.24, 34.05], [-6.33, 0.84, 33.82], [-0.36, 7.99, 31.56], [-4.68, 8.01, 31.16], [-1.46, 8.53, 31.41], [-2.55, 9.06, 31.3], [-9.49, 7.0, 48.71], [-8.48, 4.84, 48.37], [0.97, 7.43, 48.46], [-6.42, 6.14, 48.16], [-8.53, 4.87, 45.96], [-6.48, 6.17, 45.63], [-9.62, 5.3, 45.57], [1.84, 9.21, 45.19], [-6.71, 6.22, 43.17], [0.69, 5.83, 42.72], [-7.75, 6.69, 42.72], [-8.79, 7.16, 42.26], [0.31, 5.82, 40.3], [-9.17, 7.16, 39.84], [-7.0, 4.55, 39.84], [-7.08, 8.5, 39.38], [-9.55, 7.15, 37.42], [-8.42, 5.02, 36.96], [0.98, 7.62, 36.96], [-6.33, 6.35, 36.5], [-8.6, 5.13, 34.48], [-6.54, 6.43, 34.04], [-9.68, 5.47, 33.99], [1.75, 9.32, 33.72], [-6.81, 6.58, 31.5], [0.5, 5.81, 31.1], [-7.89, 6.76, 30.98], [-9.0, 6.95, 30.42], [-5.15, 1.78, 48.71], [-1.25, 10.06, 48.37], [-6.26, 2.21, 48.46], [-2.08, 0.91, 48.16], [-1.3, 10.09, 45.96], [-2.14, 0.95, 45.63], [-5.28, 0.08, 45.57], [-5.39, 3.99, 45.19], [-2.37, 1.0, 43.17], [-6.54, 0.6, 42.72], [-3.41, 1.47, 42.72], [-4.45, 1.94, 42.26], [-6.92, 0.6, 40.3], [-4.83, 1.94, 39.84], [0.23, 9.77, 39.84], [-2.74, 3.28, 39.38], [-5.21, 1.93, 37.42], [-1.19, 10.24, 36.96], [-6.25, 2.4, 36.96], [-1.99, 1.13, 36.5], [-1.32, 10.26, 34.53], [-2.14, 1.11, 34.14], [-5.27, 0.33, 34.18], [-5.39, 4.28, 33.54], [-2.5, 1.17, 31.83], [-6.35, 0.81, 31.37], [-3.4, 1.76, 31.28], [-4.28, 2.35, 30.61], [-11.42, 0.04, 48.71], [-7.52, 8.32, 48.37], [-0.96, 0.47, 48.46], [-5.45, 9.62, 48.16], [-7.57, 8.35, 45.96], [-5.51, 9.65, 45.63], [-8.65, 8.78, 45.57], [-0.09, 2.25, 45.19], [-5.75, 9.7, 43.17], [1.65, 9.31, 42.72], [-6.79, 10.17, 42.72], [-10.72, 0.2, 42.26], [1.27, 9.3, 40.3], [-11.1, 0.2, 39.84], [-6.04, 8.03, 39.84], [-9.01, 1.54, 39.38], [-11.48, 0.19, 37.42], [-7.45, 8.5, 36.96], [-0.95, 0.66, 36.96], [-5.37, 9.84, 36.5], [-7.6, 8.59, 34.5], [-5.52, 9.91, 34.14], [-8.71, 8.96, 34.11], [-0.14, 2.5, 33.58], [-5.58, 10.07, 31.82], [1.64, 9.3, 31.25], [-6.77, 10.33, 31.59], [-10.83, 0.13, 31.4], [-4.19, 5.26, 48.71], [-3.18, 3.1, 48.37], [-5.3, 5.69, 48.46], [-1.12, 4.39, 48.16], [-3.23, 3.13, 45.96], [-1.17, 4.43, 45.63], [-4.31, 3.56, 45.57], [-4.43, 7.47, 45.19], [-1.41, 4.48, 43.17], [-5.58, 4.09, 42.72], [-2.45, 4.95, 42.72], [-3.49, 5.42, 42.26], [-5.96, 4.08, 40.3], [-3.87, 5.42, 39.84], [-1.7, 2.81, 39.84], [-1.78, 6.76, 39.38], [-4.25, 5.41, 37.42], [-3.12, 3.28, 36.96], [-5.29, 5.88, 36.96], [-1.03, 4.61, 36.5], [-3.34, 3.32, 34.5], [-1.3, 4.62, 34.05], [-4.36, 3.8, 34.02], [-4.5, 7.66, 33.61], [-1.75, 4.88, 31.65], [-5.6, 4.4, 31.09], [-2.67, 5.39, 31.05], [-3.62, 5.89, 30.39], [-10.46, 3.52, 48.71], [-9.45, 1.36, 48.37], [0.01, 3.95, 48.46], [-7.38, 2.65, 48.16], [-9.5, 1.39, 45.96], [-7.44, 2.69, 45.63], [-10.58, 1.82, 45.57], [0.87, 5.73, 45.19], [-7.68, 2.74, 43.17], [-0.28, 2.34, 42.72], [-8.72, 3.21, 42.72], [-9.76, 3.68, 42.26], [-0.66, 2.34, 40.3], [-10.13, 3.68, 39.84], [-7.97, 1.07, 39.84], [-8.04, 5.02, 39.38], [-10.51, 3.67, 37.42], [-9.38, 1.54, 36.96], [0.02, 4.14, 36.96], [-7.29, 2.87, 36.5], [-9.58, 1.68, 34.5], [-7.48, 2.95, 34.1], [-10.64, 2.09, 34.04], [0.81, 5.82, 33.51], [-7.6, 3.05, 31.69], [-0.29, 2.19, 31.1], [-8.7, 3.22, 31.18], [-9.77, 3.37, 30.57]], "largest_force_eV_per_A": 0.044}, "notes_on_the_results": {"warnings": ["r²SCAN all but closes CuInSe₂'s gap, so its edges are less sure.", "In the slab of CaCN₂, the elements' potentials have shifted from the bulk's by amounts that differ by 0.26 eV, and their mean places its edges."]}, "run_times": ["structure search with the learned potential PET-MAD and D3 (280 atoms): 1,163 s on 16 vCPUs (AMD EPYC).", "r²SCAN+rVV10 potentials and edges of a bulk crystal in our DFT code, 2 runs (4 to 8 atoms): 5 to 10 s each on 16 vCPUs (AMD EPYC).", "HSE06 band edges of a bulk crystal in our DFT code, 2 runs (4 to 8 atoms): 8 to 13 s each on 16 vCPUs (AMD EPYC, Intel Xeon).", "r²SCAN+rVV10 relaxation of a slab in our DFT code, 6 runs (112 to 280 atoms): 89 to 3,799 s each on 16 vCPUs (AMD EPYC, Intel Xeon).", "r²SCAN+rVV10 single point of a slab in our DFT code, 5 runs (112 to 280 atoms): 67 to 824 s each on 16 vCPUs (AMD EPYC, Intel Xeon)."]}